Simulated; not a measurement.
{"series": "Reactions at a model of a chloride (silica, as SiCl(OSiH3)3), at its Si–Cl: exchange", "what_changes": "the molecule", "about": "These values are gathered from the members' own records, and the series may have further members that aren't given here. A pair of members is compared in the methods that have both. The methods disagree on it if two put it in opposite orders, each by more than any stated margin, and it's otherwise too close to tell if one is within that margin. Signs are counted likewise. A percentage is null where the mean size is within the margin. Agreement between methods doesn't show that they're right.", "quantities": [{"quantity": "the reaction's enthalpy at 298 K, in kJ/mol", "methods_and_checks": ["Single points in def2-TZVPD in PySCF, on ωB97X-D3(BJ) structures (or in a few cases ωB97X-V's) that the learned potential OrbMol-v2 proposed, with harmonic thermal terms. Each is one reaction of free molecules in the gas, which was listed by rule, and the pair may react faster in another way. Against measurements on small molecules, ωB97M-V missed three of our five marks. Its reaction enthalpies are off by 7 kJ/mol on average (8%) in 27 cases with no transition metal, which passed, and by 20 (24%) in 14 with one, which missed. Its 16 rates of abstraction are off threefold on average, which passed. Its 12 other rates are off twentyfold, and their changes between like cases by 106%, which missed. The worst are its only two of transition metals: Ti(NMe2)4 with NH3 is ten million times too slow, for no known reason, and Fe(CO)4 with H2, which changes spin, 20,000 times too fast. Its 20 activation energies are off by 7 kJ/mol (42%), which missed. In that order CCSD(T), which lacks that Ti case, is off by 6%, 16%, elevenfold, eightfold and 21%. Four more cases have no calculated rate. Nearly all the rates are of silanes and germanes, and none is of Mo, W, Ru, Rh or Ir, nor of an exchange between centres, a silylation, an addition to an oxo or a transfer of O. The second reactant is a small molecule that stands for one site of a surface, and its other groups only cap the bonds that would go on into the solid. It's free in the gas, so it lacks the solid's stiffness, crowding and neighbouring sites, and a cap that bends round and binds can set a value or a trend. Each molecule is taken as a monomer, though some dimerise, as many of Al's do. No site's model was checked against a measurement on a surface. So a small difference between two sites may be chance."], "members": [{"member": "Al(CH3)3 + SiCl(OSiH3)3 → Al(CH3)2Cl + Si(CH3)(OSiH3)3", "ωB97M-V": -82.6, "PW6B95-D3(BJ)": -85.0, "PBE0-D3(BJ)": -83.0, "r²SCAN-D4": -82.6}, {"member": "Al(CH3CH(CH3)O)(CH3)2 + SiCl(OSiH3)3 → Al(CH3)2Cl + Si(OSiH3)3(OCH(CH3)2)", "note": "Its own record has doubts.", "ωB97M-V": -50.4, "PW6B95-D3(BJ)": -50.6, "PBE0-D3(BJ)": -49.6, "r²SCAN-D4": -49.3}, {"member": "Al(CH3CH(CH3)O)(CH3)2 + SiCl(OSiH3)3 → Al(CH3CH(CH3)O)(CH3)Cl + Si(CH3)(OSiH3)3", "note": "The pair has a bound form at -187 kJ/mol in ωB97M-V, far under both the free reactants and the products. Unless only a cap holds that, the molecule may stay on the site instead, or react in another way.", "ωB97M-V": -76.0, "PW6B95-D3(BJ)": -79.5, "PBE0-D3(BJ)": -76.6, "r²SCAN-D4": -75.7}, {"member": "C6H5NH2 + SiCl(OSiH3)3 → HCl + Si(OSiH3)3(NHC6H5)", "ωB97M-V": 20.3, "PW6B95-D3(BJ)": 19.6, "PBE0-D3(BJ)": 22.6, "r²SCAN-D4": 24.1}, {"member": "CH3C(O)OH + SiCl(OSiH3)3 → HCl + Si(OSiH3)3(OC(O)(CH3))", "ωB97M-V": -17.2, "PW6B95-D3(BJ)": -16.5, "PBE0-D3(BJ)": -7.9, "r²SCAN-D4": -13.7}, {"member": "CH3CH2OH + SiCl(OSiH3)3 → HCl + Si(OSiH3)3(OCH2CH3)", "ωB97M-V": -21.3, "PW6B95-D3(BJ)": -19.6, "PBE0-D3(BJ)": -15.3, "r²SCAN-D4": -19.7}, {"member": "CH3CH2SH + SiCl(OSiH3)3 → HCl + Si(OSiH3)3(SCH2CH3)", "ωB97M-V": 39.4, "PW6B95-D3(BJ)": 36.6, "PBE0-D3(BJ)": 34.7, "r²SCAN-D4": 39.1}, {"member": "CoCp(CO)2 + SiCl(OSiH3)3 → CoCl(CO)2 + Si(OSiH3)3(cyclo[CHCHCHCHCH]) (Cp is cyclopentadienyl, C5H5) (CoCl(CO)2 as a triplet)", "note": "Its own record has doubts.", "ωB97M-V": 92.0, "PW6B95-D3(BJ)": 104.8, "PBE0-D3(BJ)": 101.2, "r²SCAN-D4": 158.5}, {"member": "CoCp2 + SiCl(OSiH3)3 → CoCpCl + Si(OSiH3)3(cyclo[CHCHCHCHCH]) (Cp is cyclopentadienyl, C5H5) (CoCpCl as a quartet)", "note": "Its own record has doubts.", "ωB97M-V": 60.4, "PW6B95-D3(BJ)": 73.1, "PBE0-D3(BJ)": 58.3, "r²SCAN-D4": 110.9}, {"member": "H2O + SiCl(OSiH3)3 → HCl + Si(OH)(OSiH3)3", "ωB97M-V": -13.7, "PW6B95-D3(BJ)": -12.2, "PBE0-D3(BJ)": -8.3, "r²SCAN-D4": -13.7}, {"member": "HF + SiCl(OSiH3)3 → HCl + SiF(OSiH3)3", "ωB97M-V": -52.6, "PW6B95-D3(BJ)": -53.3, "PBE0-D3(BJ)": -46.4, "r²SCAN-D4": -54.3}, {"member": "HN(CH3)2 + SiCl(OSiH3)3 → HCl + Si(OSiH3)3(N(CH3)2)", "note": "Its own record has doubts.", "ωB97M-V": 24.6, "PW6B95-D3(BJ)": 27.2, "PBE0-D3(BJ)": 27.2, "r²SCAN-D4": 28.5}, {"member": "Hf(CH3)2Cp2 + SiCl(OSiH3)3 → Hf(CH3)2CpCl + Si(OSiH3)3(cyclo[CHCHCHCHCH]) (Cp is cyclopentadienyl, C5H5)", "ωB97M-V": 56.1, "PW6B95-D3(BJ)": 61.6, "PBE0-D3(BJ)": 48.6, "r²SCAN-D4": 47.1}, {"member": "Hf(CH3)2Cp2 + SiCl(OSiH3)3 → Hf(CH3)Cp2Cl + Si(CH3)(OSiH3)3 (Cp is cyclopentadienyl, C5H5)", "note": "Its own record has doubts.", "ωB97M-V": -114.7, "PW6B95-D3(BJ)": -120.2, "PBE0-D3(BJ)": -117.6, "r²SCAN-D4": -114.8}, {"member": "HfCpCl3 + SiCl(OSiH3)3 → HfCl4 + Si(OSiH3)3(cyclo[CHCHCHCHCH]) (Cp is cyclopentadienyl, C5H5)", "ωB97M-V": 89.2, "PW6B95-D3(BJ)": 91.4, "PBE0-D3(BJ)": 83.6, "r²SCAN-D4": 78.2}, {"member": "HfI4 + SiCl(OSiH3)3 → HfClI3 + SiI(OSiH3)3", "ωB97M-V": 4.6, "PW6B95-D3(BJ)": 6.4, "PBE0-D3(BJ)": 5.1, "r²SCAN-D4": 5.9}, {"member": "MoH2Cp2 + SiCl(OSiH3)3 → MoH2CpCl + Si(OSiH3)3(cyclo[CHCHCHCHCH]) (Cp is cyclopentadienyl, C5H5)", "ωB97M-V": 194.9, "PW6B95-D3(BJ)": 197.2, "PBE0-D3(BJ)": 192.5, "r²SCAN-D4": 184.2}, {"member": "MoH2Cp2 + SiCl(OSiH3)3 → MoHCp2Cl + SiH(OSiH3)3 (Cp is cyclopentadienyl, C5H5)", "note": "Its own record has doubts.", "ωB97M-V": 44.8, "PW6B95-D3(BJ)": 36.1, "PBE0-D3(BJ)": 44.8, "r²SCAN-D4": 45.2}, {"member": "MoO2Br2 + SiCl(OSiH3)3 → MoO2BrCl + SiBr(OSiH3)3", "ωB97M-V": 10.8, "PW6B95-D3(BJ)": 11.8, "PBE0-D3(BJ)": 10.9, "r²SCAN-D4": 11.6}, {"member": "MoOF4 + SiCl(OSiH3)3 → MoOClF3 + SiF(OSiH3)3", "ωB97M-V": -29.0, "PW6B95-D3(BJ)": -38.0, "PBE0-D3(BJ)": -32.1, "r²SCAN-D4": -31.7}, {"member": "NH3 + SiCl(OSiH3)3 → HCl + Si(NH2)(OSiH3)3", "ωB97M-V": 28.9, "PW6B95-D3(BJ)": 31.2, "PBE0-D3(BJ)": 31.6, "r²SCAN-D4": 31.8}, {"member": "Ru(C2H5)Cp(CO)2 + SiCl(OSiH3)3 → Ru(C2H5)Cl(CO)2 + Si(OSiH3)3(cyclo[CHCHCHCHCH]) (Cp is cyclopentadienyl, C5H5)", "ωB97M-V": 171.8, "PW6B95-D3(BJ)": 163.1, "PBE0-D3(BJ)": 159.6, "r²SCAN-D4": 157.3}, {"member": "Ru(C2H5)Cp(CO)2 + SiCl(OSiH3)3 → RuCpCl(CO)2 + Si(OSiH3)3(CH2CH3) (Cp is cyclopentadienyl, C5H5)", "ωB97M-V": -5.6, "PW6B95-D3(BJ)": -4.4, "PBE0-D3(BJ)": 0.0, "r²SCAN-D4": 8.4}, {"member": "RuCp2 + SiCl(OSiH3)3 → RuCpCl + Si(OSiH3)3(cyclo[CHCHCHCHCH]) (Cp is cyclopentadienyl, C5H5)", "ωB97M-V": 262.9, "PW6B95-D3(BJ)": 262.1, "PBE0-D3(BJ)": 258.2, "r²SCAN-D4": 254.1}, {"member": "Si(CH3)2(N(CH3)2)2 + SiCl(OSiH3)3 → SiCl(CH3)2(N(CH3)2) + Si(OSiH3)3(N(CH3)2)", "note": "Its own record has doubts.", "ωB97M-V": -26.8, "PW6B95-D3(BJ)": -27.1, "PBE0-D3(BJ)": -27.3, "r²SCAN-D4": -26.4}, {"member": "Si(CH3)3(N(CH3)2) + SiCl(OSiH3)3 → SiCl(CH3)3 + Si(OSiH3)3(N(CH3)2)", "note": "Its own record has doubts.", "ωB97M-V": -30.4, "PW6B95-D3(BJ)": -31.8, "PBE0-D3(BJ)": -31.8, "r²SCAN-D4": -30.5}, {"member": "Si(CH3)3(NHSi(CH3)3) + SiCl(OSiH3)3 → SiCl(CH3)3 + Si(CH3)3(NHSi(OSiH3)3)", "note": "Its own record has doubts.", "ωB97M-V": -33.2, "PW6B95-D3(BJ)": -34.3, "PBE0-D3(BJ)": -35.2, "r²SCAN-D4": -33.1}, {"member": "Si(CH3)3(OCH3) + SiCl(OSiH3)3 → SiCl(CH3)3 + Si(OCH3)(OSiH3)3", "note": "Its own record has doubts.", "ωB97M-V": -24.4, "PW6B95-D3(BJ)": -24.7, "PBE0-D3(BJ)": -25.1, "r²SCAN-D4": -24.5}, {"member": "Si(OCH3)3(CH2CH2CH3) + SiCl(OSiH3)3 → SiCl(OCH3)2(CH2CH2CH3) + Si(OCH3)(OSiH3)3", "note": "Its own record has doubts.", "ωB97M-V": -15.5, "PW6B95-D3(BJ)": -15.0, "PBE0-D3(BJ)": -16.9, "r²SCAN-D4": -16.8}, {"member": "WF6 + SiCl(OSiH3)3 → WClF5 + SiF(OSiH3)3", "ωB97M-V": -8.5, "PW6B95-D3(BJ)": -18.5, "PBE0-D3(BJ)": -13.0, "r²SCAN-D4": -13.7}], "agreement": {"margin": 4.0, "all methods": {"on_each_member's_sign": {"agree": 29, "disagree": 1}, "on_each_pair's_order": {"agree": 408, "disagree": 3, "too_close_to_tell": 24}}, "PW6B95-D3(BJ) against ωB97M-V": {"on_each_member's_sign": {"agree": 30, "disagree": 0}, "on_each_pair's_order": {"agree": 415, "disagree": 1, "too_close_to_tell": 19}, "mean_difference": -0.243, "mean_absolute_difference_as_percent_of_the_mean_size": 6.2, "mean_absolute_difference_in_changes_between_members_as_percent_of_their_mean_size": 6.4}, "PBE0-D3(BJ) against ωB97M-V": {"on_each_member's_sign": {"agree": 29, "disagree": 0, "too_close_to_tell": 1}, "on_each_pair's_order": {"agree": 415, "disagree": 2, "too_close_to_tell": 18}, "mean_difference": -0.2, "mean_absolute_difference_as_percent_of_the_mean_size": 6.3, "mean_absolute_difference_in_changes_between_members_as_percent_of_their_mean_size": 6.2}, "r²SCAN-D4 against ωB97M-V": {"on_each_member's_sign": {"agree": 29, "disagree": 1}, "on_each_pair's_order": {"agree": 412, "disagree": 1, "too_close_to_tell": 22}, "mean_difference": 2.85, "mean_absolute_difference_as_percent_of_the_mean_size": 12.7, "mean_absolute_difference_in_changes_between_members_as_percent_of_their_mean_size": 14.8}}}, {"quantity": "the enthalpy of the fastest path's highest saddle over the free reactants at 298 K, in kJ/mol", "methods_and_checks": ["Single points in def2-TZVPD in PySCF, on ωB97X-D3(BJ) structures (or in a few cases ωB97X-V's) that the learned potential OrbMol-v2 proposed, with harmonic thermal terms. Each is one reaction of free molecules in the gas, which was listed by rule, and the pair may react faster in another way. Against measurements on small molecules, ωB97M-V missed three of our five marks. Its reaction enthalpies are off by 7 kJ/mol on average (8%) in 27 cases with no transition metal, which passed, and by 20 (24%) in 14 with one, which missed. Its 16 rates of abstraction are off threefold on average, which passed. Its 12 other rates are off twentyfold, and their changes between like cases by 106%, which missed. The worst are its only two of transition metals: Ti(NMe2)4 with NH3 is ten million times too slow, for no known reason, and Fe(CO)4 with H2, which changes spin, 20,000 times too fast. Its 20 activation energies are off by 7 kJ/mol (42%), which missed. In that order CCSD(T), which lacks that Ti case, is off by 6%, 16%, elevenfold, eightfold and 21%. Four more cases have no calculated rate. Nearly all the rates are of silanes and germanes, and none is of Mo, W, Ru, Rh or Ir, nor of an exchange between centres, a silylation, an addition to an oxo or a transfer of O. The second reactant is a small molecule that stands for one site of a surface, and its other groups only cap the bonds that would go on into the solid. It's free in the gas, so it lacks the solid's stiffness, crowding and neighbouring sites, and a cap that bends round and binds can set a value or a trend. Each molecule is taken as a monomer, though some dimerise, as many of Al's do. No site's model was checked against a measurement on a surface. So a small difference between two sites may be chance."], "members": [{"member": "Al(CH3)3 + SiCl(OSiH3)3 → Al(CH3)2Cl + Si(CH3)(OSiH3)3", "ωB97M-V": 64.8, "PW6B95-D3(BJ)": 55.8, "PBE0-D3(BJ)": 58.6, "r²SCAN-D4": 61.3}, {"member": "Al(CH3CH(CH3)O)(CH3)2 + SiCl(OSiH3)3 → Al(CH3)2Cl + Si(OSiH3)3(OCH(CH3)2)", "note": "Its own record has doubts.", "ωB97M-V": -37.0, "PW6B95-D3(BJ)": -39.9, "PBE0-D3(BJ)": -33.0, "r²SCAN-D4": -31.2}, {"member": "Al(CH3CH(CH3)O)(CH3)2 + SiCl(OSiH3)3 → Al(CH3CH(CH3)O)(CH3)Cl + Si(CH3)(OSiH3)3", "note": "The highest saddle is also held by another of the model's groups (Al–O 1.83 Å, order 0.67). Unless that is a neighbouring group of the site itself, a surface may not offer it, so the saddle may lie too low.", "ωB97M-V": 38.7, "PW6B95-D3(BJ)": 28.6, "PBE0-D3(BJ)": 39.4, "r²SCAN-D4": 45.0}, {"member": "C6H5NH2 + SiCl(OSiH3)3 → HCl + Si(OSiH3)3(NHC6H5)", "ωB97M-V": 33.4, "PW6B95-D3(BJ)": 35.2, "PBE0-D3(BJ)": 34.6, "r²SCAN-D4": 39.8}, {"member": "CH3C(O)OH + SiCl(OSiH3)3 → HCl + Si(OSiH3)3(OC(O)(CH3))", "ωB97M-V": 60.5, "PW6B95-D3(BJ)": 59.9, "PBE0-D3(BJ)": 59.6, "r²SCAN-D4": 55.7}, {"member": "CH3CH2OH + SiCl(OSiH3)3 → HCl + Si(OSiH3)3(OCH2CH3)", "ωB97M-V": 38.8, "PW6B95-D3(BJ)": 37.8, "PBE0-D3(BJ)": 42.0, "r²SCAN-D4": 40.4}, {"member": "CH3CH2SH + SiCl(OSiH3)3 → HCl + Si(OSiH3)3(SCH2CH3)", "ωB97M-V": 101.1, "PW6B95-D3(BJ)": 92.3, "PBE0-D3(BJ)": 88.3, "r²SCAN-D4": 92.5}, {"member": "CoCp(CO)2 + SiCl(OSiH3)3 → CoCl(CO)2 + Si(OSiH3)3(cyclo[CHCHCHCHCH]) (Cp is cyclopentadienyl, C5H5) (CoCl(CO)2 as a triplet)", "note": "Its own record has doubts.", "ωB97M-V": 119.3, "PW6B95-D3(BJ)": 118.0, "PBE0-D3(BJ)": 133.7, "r²SCAN-D4": 176.1}, {"member": "CoCp2 + SiCl(OSiH3)3 → CoCpCl + Si(OSiH3)3(cyclo[CHCHCHCHCH]) (Cp is cyclopentadienyl, C5H5) (CoCpCl as a quartet)", "note": "Its own record has doubts.", "ωB97M-V": 119.8, "PW6B95-D3(BJ)": 121.5, "PBE0-D3(BJ)": 111.5, "r²SCAN-D4": 159.6}, {"member": "H2O + SiCl(OSiH3)3 → HCl + Si(OH)(OSiH3)3", "ωB97M-V": 63.4, "PW6B95-D3(BJ)": 62.9, "PBE0-D3(BJ)": 65.1, "r²SCAN-D4": 62.5}, {"member": "HF + SiCl(OSiH3)3 → HCl + SiF(OSiH3)3", "ωB97M-V": 103.2, "PW6B95-D3(BJ)": 102.5, "PBE0-D3(BJ)": 104.0, "r²SCAN-D4": 94.7}, {"member": "HN(CH3)2 + SiCl(OSiH3)3 → HCl + Si(OSiH3)3(N(CH3)2)", "note": "Its own record has doubts.", "ωB97M-V": -1.6, "PW6B95-D3(BJ)": -1.0, "PBE0-D3(BJ)": -1.1, "r²SCAN-D4": 0.5}, {"member": "Hf(CH3)2Cp2 + SiCl(OSiH3)3 → Hf(CH3)2CpCl + Si(OSiH3)3(cyclo[CHCHCHCHCH]) (Cp is cyclopentadienyl, C5H5)", "ωB97M-V": 143.4, "PW6B95-D3(BJ)": 140.2, "PBE0-D3(BJ)": 141.3, "r²SCAN-D4": 145.6}, {"member": "Hf(CH3)2Cp2 + SiCl(OSiH3)3 → Hf(CH3)Cp2Cl + Si(CH3)(OSiH3)3 (Cp is cyclopentadienyl, C5H5)", "note": "Its own record has doubts.", "ωB97M-V": 106.9, "PW6B95-D3(BJ)": 97.1, "PBE0-D3(BJ)": 96.8, "r²SCAN-D4": 106.4}, {"member": "HfCpCl3 + SiCl(OSiH3)3 → HfCl4 + Si(OSiH3)3(cyclo[CHCHCHCHCH]) (Cp is cyclopentadienyl, C5H5)", "ωB97M-V": 190.6, "PW6B95-D3(BJ)": 172.8, "PBE0-D3(BJ)": 190.3, "r²SCAN-D4": 196.3}, {"member": "HfI4 + SiCl(OSiH3)3 → HfClI3 + SiI(OSiH3)3", "note": "The highest saddle is also held by another of the model's groups (Hf–O 2.28 Å, order 0.33). Unless that is a neighbouring group of the site itself, a surface may not offer it, so the saddle may lie too low.", "ωB97M-V": 52.1, "PW6B95-D3(BJ)": 35.3, "PBE0-D3(BJ)": 52.0, "r²SCAN-D4": 75.0}, {"member": "MoH2Cp2 + SiCl(OSiH3)3 → MoH2CpCl + Si(OSiH3)3(cyclo[CHCHCHCHCH]) (Cp is cyclopentadienyl, C5H5)", "ωB97M-V": 185.2, "PW6B95-D3(BJ)": 172.9, "PBE0-D3(BJ)": 176.2, "r²SCAN-D4": 175.5}, {"member": "MoH2Cp2 + SiCl(OSiH3)3 → MoHCp2Cl + SiH(OSiH3)3 (Cp is cyclopentadienyl, C5H5)", "note": "Its own record has doubts.", "ωB97M-V": 132.5, "PW6B95-D3(BJ)": 115.4, "PBE0-D3(BJ)": 131.5, "r²SCAN-D4": 135.1}, {"member": "MoO2Br2 + SiCl(OSiH3)3 → MoO2BrCl + SiBr(OSiH3)3", "ωB97M-V": 105.7, "PW6B95-D3(BJ)": 94.0, "PBE0-D3(BJ)": 102.1, "r²SCAN-D4": 112.6}, {"member": "MoOF4 + SiCl(OSiH3)3 → MoOClF3 + SiF(OSiH3)3", "ωB97M-V": 53.0, "PW6B95-D3(BJ)": 47.6, "PBE0-D3(BJ)": 59.1, "r²SCAN-D4": 55.8}, {"member": "NH3 + SiCl(OSiH3)3 → HCl + Si(NH2)(OSiH3)3", "ωB97M-V": 30.4, "PW6B95-D3(BJ)": 29.6, "PBE0-D3(BJ)": 28.5, "r²SCAN-D4": 31.3}, {"member": "Ru(C2H5)Cp(CO)2 + SiCl(OSiH3)3 → Ru(C2H5)Cl(CO)2 + Si(OSiH3)3(cyclo[CHCHCHCHCH]) (Cp is cyclopentadienyl, C5H5)", "ωB97M-V": 191.0, "PW6B95-D3(BJ)": 185.8, "PBE0-D3(BJ)": 197.7, "r²SCAN-D4": 201.4}, {"member": "Ru(C2H5)Cp(CO)2 + SiCl(OSiH3)3 → RuCpCl(CO)2 + Si(OSiH3)3(CH2CH3) (Cp is cyclopentadienyl, C5H5)", "ωB97M-V": 159.8, "PW6B95-D3(BJ)": 152.7, "PBE0-D3(BJ)": 156.3, "r²SCAN-D4": 165.2}, {"member": "RuCp2 + SiCl(OSiH3)3 → RuCpCl + Si(OSiH3)3(cyclo[CHCHCHCHCH]) (Cp is cyclopentadienyl, C5H5)", "ωB97M-V": 215.9, "PW6B95-D3(BJ)": 205.8, "PBE0-D3(BJ)": 211.5, "r²SCAN-D4": 206.3}, {"member": "Si(CH3)2(N(CH3)2)2 + SiCl(OSiH3)3 → SiCl(CH3)2(N(CH3)2) + Si(OSiH3)3(N(CH3)2)", "note": "Its own record has doubts.", "ωB97M-V": 77.4, "PW6B95-D3(BJ)": 72.7, "PBE0-D3(BJ)": 85.3, "r²SCAN-D4": 85.6}, {"member": "Si(CH3)3(N(CH3)2) + SiCl(OSiH3)3 → SiCl(CH3)3 + Si(OSiH3)3(N(CH3)2)", "note": "Its own record has doubts.", "ωB97M-V": 83.1, "PW6B95-D3(BJ)": 77.2, "PBE0-D3(BJ)": 90.6, "r²SCAN-D4": 95.3}, {"member": "Si(CH3)3(NHSi(CH3)3) + SiCl(OSiH3)3 → SiCl(CH3)3 + Si(CH3)3(NHSi(OSiH3)3)", "note": "Its own record has doubts.", "ωB97M-V": 70.2, "PW6B95-D3(BJ)": 61.2, "PBE0-D3(BJ)": 70.4, "r²SCAN-D4": 79.8}, {"member": "Si(CH3)3(OCH3) + SiCl(OSiH3)3 → SiCl(CH3)3 + Si(OCH3)(OSiH3)3", "note": "Its own record has doubts.", "ωB97M-V": 92.3, "PW6B95-D3(BJ)": 93.1, "PBE0-D3(BJ)": 98.8, "r²SCAN-D4": 100.2}, {"member": "WF6 + SiCl(OSiH3)3 → WClF5 + SiF(OSiH3)3", "ωB97M-V": 116.4, "PW6B95-D3(BJ)": 109.3, "PBE0-D3(BJ)": 121.4, "r²SCAN-D4": 113.9}], "agreement": {"margin": 4.0, "all methods": {"on_each_member's_sign": {"agree": 28, "disagree": 0, "too_close_to_tell": 1}, "on_each_pair's_order": {"agree": 364, "disagree": 17, "too_close_to_tell": 25}}, "PW6B95-D3(BJ) against ωB97M-V": {"on_each_member's_sign": {"agree": 28, "disagree": 0, "too_close_to_tell": 1}, "on_each_pair's_order": {"agree": 378, "disagree": 3, "too_close_to_tell": 25}, "mean_difference": -6.0, "mean_absolute_difference_as_percent_of_the_mean_size": 6.6, "mean_absolute_difference_in_changes_between_members_as_percent_of_their_mean_size": 9.6}, "PBE0-D3(BJ) against ωB97M-V": {"on_each_member's_sign": {"agree": 28, "disagree": 0, "too_close_to_tell": 1}, "on_each_pair's_order": {"agree": 384, "disagree": 1, "too_close_to_tell": 21}, "mean_difference": 0.0759, "mean_absolute_difference_as_percent_of_the_mean_size": 4.7, "mean_absolute_difference_in_changes_between_members_as_percent_of_their_mean_size": 10.0}, "r²SCAN-D4 against ωB97M-V": {"on_each_member's_sign": {"agree": 28, "disagree": 0, "too_close_to_tell": 1}, "on_each_pair's_order": {"agree": 377, "disagree": 10, "too_close_to_tell": 19}, "mean_difference": 5.79, "mean_absolute_difference_as_percent_of_the_mean_size": 9.5, "mean_absolute_difference_in_changes_between_members_as_percent_of_their_mean_size": 19.5}}}]}